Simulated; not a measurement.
{"series": "Single impacts of Kr at 25 eV on Si(100)-(2×1), with one F on each dimer atom, along the normal", "what_changes": "the aim", "about": "These values are gathered from the members' own records, and the series may have further members that aren't given here. A pair of members is compared in the methods that have both. The methods disagree on it if two put it in opposite orders, each by more than any stated margin, and it's otherwise too close to tell if one is within that margin. Signs are counted likewise. A percentage is null where the mean size is within the margin. Agreement between methods doesn't show that they're right.", "quantities": [{"quantity": "the projectile's greatest depth beneath the host's highest atom, in Å", "methods_and_checks": ["Each value is from one trajectory of a neutral atom into a slab at rest, by Born–Oppenheimer dynamics in VASP in the functional that is named. It hasn't been checked against measurements."], "members": [{"member": "a point 0.1 Å from the highest Si atom", "r²SCAN": -0.06}, {"member": "point 1 of an evenly scattered sequence", "r²SCAN": 3.93}]}, {"quantity": "the greatest kinetic energy of any of the slab's atoms, in eV", "methods_and_checks": ["Each value is from one trajectory of a neutral atom into a slab at rest, by Born–Oppenheimer dynamics in VASP in the functional that is named. It hasn't been checked against measurements."], "members": [{"member": "a point 0.1 Å from the highest Si atom", "r²SCAN": 10.74}, {"member": "point 1 of an evenly scattered sequence", "r²SCAN": 2.43}]}, {"quantity": "the potential energy at the step with the greatest force on the projectile, in eV", "methods_and_checks": ["Single points in VASP on structures from one r²SCAN trajectory for each member, counted from the slab at rest and the projectile far away. All the methods share those structures, and what an impact leaves is partly chance, so their agreement doesn't make a jump between members a trend. No such energy has been checked against a measurement."], "members": [{"member": "a point 0.1 Å from the highest Si atom", "r²SCAN": 5.66, "r²SCAN+rVV10": 5.54, "PBEsol": 5.35, "RPBE": 6.02}, {"member": "point 1 of an evenly scattered sequence", "r²SCAN": 10.27, "r²SCAN+rVV10": 10.01, "PBEsol": 9.16, "RPBE": 10.82}], "agreement": {"margin": 0.2, "all methods": {"on_each_member's_sign": {"agree": 2, "disagree": 0}, "on_each_pair's_order": {"agree": 1, "disagree": 0}}, "r²SCAN+rVV10 against r²SCAN": {"on_each_member's_sign": {"agree": 2, "disagree": 0}, "on_each_pair's_order": {"agree": 1, "disagree": 0}, "mean_difference": -0.19, "mean_absolute_difference_as_percent_of_the_mean_size": 2.4, "mean_absolute_difference_in_changes_between_members_as_percent_of_their_mean_size": 3.0}, "PBEsol against r²SCAN": {"on_each_member's_sign": {"agree": 2, "disagree": 0}, "on_each_pair's_order": {"agree": 1, "disagree": 0}, "mean_difference": -0.71, "mean_absolute_difference_as_percent_of_the_mean_size": 8.9, "mean_absolute_difference_in_changes_between_members_as_percent_of_their_mean_size": 17.4}, "RPBE against r²SCAN": {"on_each_member's_sign": {"agree": 2, "disagree": 0}, "on_each_pair's_order": {"agree": 1, "disagree": 0}, "mean_difference": 0.455, "mean_absolute_difference_as_percent_of_the_mean_size": 5.7, "mean_absolute_difference_in_changes_between_members_as_percent_of_their_mean_size": 4.1}}}, {"quantity": "the lasting energy of the relaxed slab and of all that left it, in eV", "methods_and_checks": ["Single points in VASP on structures from one r²SCAN trajectory for each member, counted from the slab at rest and the projectile far away. All the methods share those structures, and what an impact leaves is partly chance, so their agreement doesn't make a jump between members a trend. No such energy has been checked against a measurement. The periodic cells are small, which can change what leaves and the damage. Such cells were tested against much larger ones with Ar, on a learned potential. Where either cell lost an atom off its top, both lost as many in about 70%. The counts of broken bonds differed by 28% of their mean. Bonds are judged by distance."], "members": [{"member": "a point 0.1 Å from the highest Si atom", "note": "One k-point couples the damage to its periodic images, so each method's value includes +0.41 eV, by which a shifted 2×2 mesh changes r²SCAN's on the same structures.", "r²SCAN": 6.6, "r²SCAN+rVV10": 6.52, "PBEsol": 5.69, "RPBE": 6.21}, {"member": "point 1 of an evenly scattered sequence", "note": "One k-point couples the damage to its periodic images, so each method's value includes +0.30 eV, by which a shifted 2×2 mesh changes r²SCAN's on the same structures.", "r²SCAN": 6.63, "r²SCAN+rVV10": 6.42, "PBEsol": 5.56, "RPBE": 6.4}], "agreement": {"margin": 0.3, "all methods": {"on_each_member's_sign": {"agree": 2, "disagree": 0}, "on_each_pair's_order": {"agree": 0, "disagree": 0, "too_close_to_tell": 1}}, "r²SCAN+rVV10 against r²SCAN": {"on_each_member's_sign": {"agree": 2, "disagree": 0}, "on_each_pair's_order": {"agree": 0, "disagree": 0, "too_close_to_tell": 1}, "mean_difference": -0.145, "mean_absolute_difference_as_percent_of_the_mean_size": 2.2, "mean_absolute_difference_in_changes_between_members_as_percent_of_their_mean_size": null}, "PBEsol against r²SCAN": {"on_each_member's_sign": {"agree": 2, "disagree": 0}, "on_each_pair's_order": {"agree": 0, "disagree": 0, "too_close_to_tell": 1}, "mean_difference": -0.99, "mean_absolute_difference_as_percent_of_the_mean_size": 15.0, "mean_absolute_difference_in_changes_between_members_as_percent_of_their_mean_size": null}, "RPBE against r²SCAN": {"on_each_member's_sign": {"agree": 2, "disagree": 0}, "on_each_pair's_order": {"agree": 0, "disagree": 0, "too_close_to_tell": 1}, "mean_difference": -0.31, "mean_absolute_difference_as_percent_of_the_mean_size": 4.7, "mean_absolute_difference_in_changes_between_members_as_percent_of_their_mean_size": null}}}]}